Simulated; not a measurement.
{"series": "Reactions of RhH(CO)4 in the gas: abstraction at Rh–H", "what_changes": "the other molecule", "about": "These values are gathered from the members' own records, and the series may have further members that aren't given here. A pair of members is compared in the methods that have both. The methods disagree on it if two put it in opposite orders, each by more than any stated margin, and it's otherwise too close to tell if one is within that margin. Signs are counted likewise. A percentage is null where the mean size is within the margin. Agreement between methods doesn't show that they're right.", "quantities": [{"quantity": "the reaction's enthalpy at 298 K, in kJ/mol", "methods_and_checks": ["Single points in def2-TZVPD in PySCF, on ωB97X-D3(BJ) structures (or in a few cases ωB97X-V's) that the learned potential OrbMol-v2 proposed, with harmonic thermal terms. Each is one reaction of free molecules in the gas, which was listed by rule, and the pair may react faster in another way. Against measurements on small molecules, ωB97M-V missed three of our five marks. Its reaction enthalpies are off by 7 kJ/mol on average (8%) in 27 cases with no transition metal, which passed, and by 20 (24%) in 14 with one, which missed. Its 16 rates of abstraction are off threefold on average, which passed. Its 12 other rates are off twentyfold, and their changes between like cases by 106%, which missed. The worst are its only two of transition metals: Ti(NMe2)4 with NH3 is ten million times too slow, for no known reason, and Fe(CO)4 with H2, which changes spin, 20,000 times too fast. Its 20 activation energies are off by 7 kJ/mol (42%), which missed. In that order CCSD(T), which lacks that Ti case, is off by 6%, 16%, elevenfold, eightfold and 21%. Four more cases have no calculated rate. Nearly all the rates are of silanes and germanes, and none is of Mo, W, Ru, Rh or Ir, nor of an exchange between centres, a silylation, an addition to an oxo or a transfer of O."], "members": [{"member": "RhH(CO)4 + Br → Rh(CO)4 + HBr", "note": "Its own record has doubts.", "ωB97M-V": -70.1, "PW6B95-D3(BJ)": -88.8, "PBE0-D3(BJ)": -86.8, "r²SCAN-D4": -86.5}, {"member": "RhH(CO)4 + CF3 → Rh(CO)4 + CHF3", "note": "Its own record has doubts.", "ωB97M-V": -157.1, "PW6B95-D3(BJ)": -162.8, "PBE0-D3(BJ)": -154.3, "r²SCAN-D4": -141.9}, {"member": "RhH(CO)4 + CH3 → Rh(CO)4 + CH4", "note": "Its own record has doubts.", "ωB97M-V": -150.7, "PW6B95-D3(BJ)": -166.4, "PBE0-D3(BJ)": -155.5, "r²SCAN-D4": -141.4}, {"member": "RhH(CO)4 + Cl → Rh(CO)4 + HCl", "note": "Its own record has doubts.", "ωB97M-V": -143.1, "PW6B95-D3(BJ)": -155.9, "PBE0-D3(BJ)": -152.1, "r²SCAN-D4": -149.5}, {"member": "RhH(CO)4 + F → Rh(CO)4 + HF", "note": "Its own record has doubts.", "ωB97M-V": -272.5, "PW6B95-D3(BJ)": -285.6, "PBE0-D3(BJ)": -278.1, "r²SCAN-D4": -276.7}, {"member": "RhH(CO)4 + H → Rh(CO)4 + H2", "ωB97M-V": -143.1, "PW6B95-D3(BJ)": -158.2, "PBE0-D3(BJ)": -144.4, "r²SCAN-D4": -150.2}, {"member": "RhH(CO)4 + NH2 → Rh(CO)4 + NH3", "note": "Its own record has doubts.", "ωB97M-V": -159.0, "PW6B95-D3(BJ)": -171.4, "PBE0-D3(BJ)": -164.0, "r²SCAN-D4": -151.5}, {"member": "RhH(CO)4 + O → Rh(CO)4 + OH (O as a triplet)", "note": "Its own record has doubts.", "ωB97M-V": -141.7, "PW6B95-D3(BJ)": -153.2, "PBE0-D3(BJ)": -152.0, "r²SCAN-D4": -156.3}, {"member": "RhH(CO)4 + OH → Rh(CO)4 + H2O", "ωB97M-V": -201.6, "PW6B95-D3(BJ)": -213.6, "PBE0-D3(BJ)": -207.3, "r²SCAN-D4": -199.8}], "agreement": {"margin": 4.0, "all methods": {"on_each_member's_sign": {"agree": 9, "disagree": 0}, "on_each_pair's_order": {"agree": 22, "disagree": 8, "too_close_to_tell": 6}}, "PW6B95-D3(BJ) against ωB97M-V": {"on_each_member's_sign": {"agree": 9, "disagree": 0}, "on_each_pair's_order": {"agree": 31, "disagree": 0, "too_close_to_tell": 5}, "mean_difference": -13.0, "mean_absolute_difference_as_percent_of_the_mean_size": 8.1, "mean_absolute_difference_in_changes_between_members_as_percent_of_their_mean_size": 6.9}, "PBE0-D3(BJ) against ωB97M-V": {"on_each_member's_sign": {"agree": 9, "disagree": 0}, "on_each_pair's_order": {"agree": 27, "disagree": 0, "too_close_to_tell": 9}, "mean_difference": -6.18, "mean_absolute_difference_as_percent_of_the_mean_size": 4.3, "mean_absolute_difference_in_changes_between_members_as_percent_of_their_mean_size": 11.0}, "r²SCAN-D4 against ωB97M-V": {"on_each_member's_sign": {"agree": 9, "disagree": 0}, "on_each_pair's_order": {"agree": 22, "disagree": 7, "too_close_to_tell": 7}, "mean_difference": -1.66, "mean_absolute_difference_as_percent_of_the_mean_size": 5.7, "mean_absolute_difference_in_changes_between_members_as_percent_of_their_mean_size": 22.8}}}, {"quantity": "the enthalpy of the fastest path's highest saddle over the free reactants at 298 K, in kJ/mol", "methods_and_checks": ["Single points in def2-TZVPD in PySCF, on ωB97X-D3(BJ) structures (or in a few cases ωB97X-V's) that the learned potential OrbMol-v2 proposed, with harmonic thermal terms. Each is one reaction of free molecules in the gas, which was listed by rule, and the pair may react faster in another way. Against measurements on small molecules, ωB97M-V missed three of our five marks. Its reaction enthalpies are off by 7 kJ/mol on average (8%) in 27 cases with no transition metal, which passed, and by 20 (24%) in 14 with one, which missed. Its 16 rates of abstraction are off threefold on average, which passed. Its 12 other rates are off twentyfold, and their changes between like cases by 106%, which missed. The worst are its only two of transition metals: Ti(NMe2)4 with NH3 is ten million times too slow, for no known reason, and Fe(CO)4 with H2, which changes spin, 20,000 times too fast. Its 20 activation energies are off by 7 kJ/mol (42%), which missed. In that order CCSD(T), which lacks that Ti case, is off by 6%, 16%, elevenfold, eightfold and 21%. Four more cases have no calculated rate. Nearly all the rates are of silanes and germanes, and none is of Mo, W, Ru, Rh or Ir, nor of an exchange between centres, a silylation, an addition to an oxo or a transfer of O."], "members": [{"member": "RhH(CO)4 + Br → Rh(CO)4 + HBr", "note": "Its own record has doubts.", "ωB97M-V": -28.2, "PW6B95-D3(BJ)": -43.5, "PBE0-D3(BJ)": -44.5, "r²SCAN-D4": -49.6}, {"member": "RhH(CO)4 + CF3 → Rh(CO)4 + CHF3", "note": "Its own record has doubts.", "ωB97M-V": -3.5, "PW6B95-D3(BJ)": -4.0, "PBE0-D3(BJ)": -5.9, "r²SCAN-D4": -8.3}, {"member": "RhH(CO)4 + CH3 → Rh(CO)4 + CH4", "note": "Its own record has doubts.", "ωB97M-V": 0.9, "PW6B95-D3(BJ)": -3.4, "PBE0-D3(BJ)": -6.3, "r²SCAN-D4": -6.8}, {"member": "RhH(CO)4 + Cl → Rh(CO)4 + HCl", "note": "Its own record has doubts.", "ωB97M-V": -69.3, "PW6B95-D3(BJ)": -75.8, "PBE0-D3(BJ)": -72.9, "r²SCAN-D4": -77.4}, {"member": "RhH(CO)4 + F → Rh(CO)4 + HF", "note": "Its own record has doubts.", "ωB97M-V": -118.2, "PW6B95-D3(BJ)": -118.7, "PBE0-D3(BJ)": -106.6, "r²SCAN-D4": -123.6}, {"member": "RhH(CO)4 + H → Rh(CO)4 + H2", "ωB97M-V": 2.7, "PW6B95-D3(BJ)": -2.7, "PBE0-D3(BJ)": -4.8, "r²SCAN-D4": -12.5}, {"member": "RhH(CO)4 + NH2 → Rh(CO)4 + NH3", "note": "Its own record has doubts.", "ωB97M-V": -2.1, "PW6B95-D3(BJ)": -4.7, "PBE0-D3(BJ)": -7.7, "r²SCAN-D4": -9.4}, {"member": "RhH(CO)4 + O → Rh(CO)4 + OH (O as a triplet)", "note": "Its own record has doubts.", "ωB97M-V": -6.5, "PW6B95-D3(BJ)": -9.0, "PBE0-D3(BJ)": -9.3, "r²SCAN-D4": -14.0}], "agreement": {"margin": 4.0, "all methods": {"on_each_member's_sign": {"agree": 4, "disagree": 0, "too_close_to_tell": 4}, "on_each_pair's_order": {"agree": 18, "disagree": 1, "too_close_to_tell": 9}}, "PW6B95-D3(BJ) against ωB97M-V": {"on_each_member's_sign": {"agree": 4, "disagree": 0, "too_close_to_tell": 4}, "on_each_pair's_order": {"agree": 21, "disagree": 0, "too_close_to_tell": 7}, "mean_difference": -4.7, "mean_absolute_difference_as_percent_of_the_mean_size": 16.2, "mean_absolute_difference_in_changes_between_members_as_percent_of_their_mean_size": 11.3}, "PBE0-D3(BJ) against ωB97M-V": {"on_each_member's_sign": {"agree": 4, "disagree": 0, "too_close_to_tell": 4}, "on_each_pair's_order": {"agree": 19, "disagree": 0, "too_close_to_tell": 9}, "mean_difference": -4.23, "mean_absolute_difference_as_percent_of_the_mean_size": 24.6, "mean_absolute_difference_in_changes_between_members_as_percent_of_their_mean_size": 18.5}, "r²SCAN-D4 against ωB97M-V": {"on_each_member's_sign": {"agree": 4, "disagree": 0, "too_close_to_tell": 4}, "on_each_pair's_order": {"agree": 20, "disagree": 1, "too_close_to_tell": 7}, "mean_difference": -9.68, "mean_absolute_difference_as_percent_of_the_mean_size": 33.4, "mean_absolute_difference_in_changes_between_members_as_percent_of_their_mean_size": 13.1}}}]}